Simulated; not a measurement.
{"reaction": "TaH2(NH2)Cp2 + NH3 → TaH(NH2)2Cp2 + H2", "what": "Protolysis in the gas: the NH2 of NH3 takes the place of H on Ta, and that leaves with its H.", "abbreviations": {"Cp": "cyclopentadienyl, C5H5"}, "about": "One reaction of two uncharged molecules in the gas. The first is a precursor for atomic layer or chemical vapour deposition, a fragment of one or the product of its earlier exchanges, and the other a co-reactant, etchant, by-product or radical that it may meet. Such reactions run where doses overlap, and are only analogues of those on a surface. The reaction was listed by rule, so the same pair may react faster in another way, and its molecules may never have been made. Each is taken as a monomer, though some, such as BH3 and many of Al's, dimerise. Formulas show which atoms are joined, and no multiple bonds.", "method": {"program": "PySCF 2.15.1, in Gaussian basis sets with density fitting. Elements beyond Kr have scalar-relativistic core potentials, and lighter ones no relativity.", "search": "The learned potential OrbMol-v2 searched each molecule's shapes, conformers and spins. It sought the path from random guesses with the bonds half made, and by drawing the free molecules together, and followed each saddle down on both sides. Isomers of one complex are taken to interconvert freely.", "structures": "The lowest few forms of each molecule and the lowest path's saddles were relaxed in ωB97X-D3(BJ), in def2-TZVP with def2-SVP on C and H. So were that path's intermediates, and the reactants' complex and the deepest one where the potential binds them by over 34 kJ/mol, in one whole spin. That functional also gave the harmonic vibrations (by finite differences), the dipoles, the Mayer bond orders and the Hirshfeld charges, whose free atoms are spherical, spin-restricted Hartree–Fock ones.", "energies": "Single points on those structures in def2-TZVPD, with no counterpoise correction. ωB97M-V is the main method, and each molecule has the spin that is lowest in it. Open shells are unrestricted, and so is a singlet saddle, pair's complex or molecule with a partly filled d shell, where ωB97X-D3(BJ) finds that lower. Those states were tested for stability only in that functional, from which the others start. The d⁰ molecules of Cr, Ru and Os were tested too, unless a doubt says otherwise, but are taken as open shells only where all four functionals prefer that by 8 kJ/mol or more, since exact exchange favours it. Other singlet molecules are restricted and untested. r²SCAN has no exact exchange, and usually puts barriers too low. Spin–orbit coupling is left out, but for the levels of free O, OH and halogen atoms, which are from separate first-order PBE0 runs in our DFT code.", "thermal_terms": "Ideal gases at 1 bar, of rigid rotors with unscaled harmonic vibrations, each in one conformer. The entropy of modes under about 100 cm⁻¹ is damped by Grimme's formula. All the methods share these terms.", "rates": "Transition-state theory from the free reactants over each saddle, with Eckart's tunnelling. That is in series with their meeting, as hard spheres 5 Å across, and with the products' parting, by detailed balance with such a meeting (or for a single product, with its falling apart at kT/h). They're forward rates, in the limit of high pressure, with any complex in a steady state. An error of 10 kJ/mol changes one eightfold at 300 °C. The shared entropies' error can be tenfold too, and isn't in the spread."}, "known_errors": ["Against measurements on small molecules, ωB97M-V missed three of our five marks. Its reaction enthalpies are off by 7 kJ/mol on average (8%) in 27 cases with no transition metal, which passed, and by 20 (24%) in 14 with one, which missed. Its 16 rates of abstraction are off threefold on average, which passed. Its 12 other rates are off twentyfold, and their changes between like cases by 106%, which missed. The worst are its only two of transition metals: Ti(NMe2)4 with NH3 is ten million times too slow, for no known reason, and Fe(CO)4 with H2, which changes spin, 20,000 times too fast. Its 20 activation energies are off by 7 kJ/mol (42%), which missed. In that order CCSD(T), which lacks that Ti case, is off by 6%, 16%, elevenfold, eightfold and 21%. Four more cases have no calculated rate. Nearly all the rates are of silanes and germanes, and none is of Mo, W, Ru, Rh or Ir, nor of an exchange between centres, a silylation, an addition to an oxo or a transfer of O.", "In 47 random cases with a rate, most of them small, a separate search from other random starts gave one over ten times higher in 1 (2%), by 300,000 times, and over ten times lower in 2.", "DFT refines only the potential's lowest saddle for a stage, unless that fails. "], "molecules": {"TaH2(NH2)Cp2": {"search": "This form is from a further search, which made its ligands change places. It's 17 kJ/mol under the first search's in ωB97M-V.", "spin": "singlet", "reacting_bonds": ["Ta–H 1.76 Å, order 0.89"], "charges_e": ["Ta +0.39"], "dipole_D": 2.02, "symmetry_number": 2}, "NH3": {"spin": "singlet", "reacting_bonds": ["H–N 1.01 Å, order 1.00"], "dipole_D": 1.7, "symmetry_number": 3}, "TaH(NH2)2Cp2": {"spin": "singlet", "reacting_bonds": ["Ta–N 2.05 Å, order 1.23"], "charges_e": ["Ta +0.50"], "dipole_D": 1.44, "symmetry_number": 1}, "H2": {"spin": "singlet", "reacting_bonds": ["H–H 0.76 Å, order 1.00"], "dipole_D": 0.0, "symmetry_number": 2}}, "reaction_enthalpy_at_298_K_kJ_mol": {"ωB97M-V": 17.5, "PW6B95-D3(BJ)": 14.4, "PBE0-D3(BJ)": 23.8, "r²SCAN-D4": 7.5, "range": "16.3 kJ/mol, 103% of their mean size", "signs": "agree"}, "of_which_zero_point_kJ_mol": -15.4, "reaction_entropy_at_298_K_J_mol_K": -31.1, "ωB97M-V_reaction_free_energy_at_1_bar_kJ_mol": {"100 °C": 29.0, "200 °C": 31.4, "300 °C": 33.5, "400 °C": 35.2}, "paths": [{"whole_spin": "singlet", "tries": 200, "path": "The lowest found. A lower one may exist.", "stages": [{"imaginary_mode_cm-1": "877i", "enthalpy_over_the_free_reactants_at_298_K_kJ_mol": {"ωB97M-V": 122.5, "PW6B95-D3(BJ)": 128.7, "PBE0-D3(BJ)": 116.1, "r²SCAN-D4": 100.1, "range": "28.6 kJ/mol, 24% of their mean size", "signs": "agree"}, "of_which_zero_point_kJ_mol": -8.0, "entropy_at_298_K_J_mol_K": -145.0, "parting": ["Ta–H 2.01 Å, order 0.42", "H–N 1.51 Å, order 0.20"], "forming": ["Ta–N 2.16 Å, order 0.77", "H–H 0.91 Å, order 0.51"], "other_bonds_between_the_two": ["Ta–H 2.00 Å, order 0.26"], "charge_on_the_first_reactants_atoms_e": 0.07, "structure_Å": "Ta 0.00 0.00 0.00; C -1.11 -0.91 1.96; H -0.49 -1.14 2.82; C -1.38 -1.78 0.87; H -1.02 -2.80 0.76; C -2.17 -1.06 -0.07; H -2.51 -1.46 -1.03; C -2.36 0.25 0.42; H -2.89 1.06 -0.08; C -1.70 0.35 1.68; H -1.67 1.23 2.32; C 0.40 -2.48 -1.79; H 0.04 -2.00 -2.71; C 1.24 -1.81 -0.78; H 2.12 -1.26 -1.17; C 1.53 -2.87 0.20; H 2.17 -2.76 1.08; C 0.87 -4.01 -0.15; H 0.86 -4.95 0.40; C 0.15 -3.77 -1.40; H -0.47 -4.49 -1.92; H 1.57 0.92 -0.86; H 0.15 1.63 0.67; N -0.57 0.69 -1.78; H 0.04 1.19 -2.41; H -1.51 0.67 -2.16; N 1.71 0.04 1.32; H 2.29 -0.76 1.49; H 1.82 0.73 2.04; H 1.88 0.68 -0.04"}], "lowest_complexes_found": [{"what": "the products' complex", "enthalpy_over_the_free_reactants_at_298_K_kJ_mol": {"ωB97M-V": 14.7, "PW6B95-D3(BJ)": 11.7, "PBE0-D3(BJ)": 19.7, "r²SCAN-D4": 6.2, "range": "13.5 kJ/mol, 103% of their mean size", "signs": "agree"}, "entropy_at_298_K_J_mol_K": -122.9, "parting": ["Ta–H 4.38 Å, order 0.02", "H–N 2.48 Å, order 0.00"], "forming": ["Ta–N 2.15 Å, order 0.87", "H–H 0.77 Å, order 0.96"], "charge_on_the_first_reactants_atoms_e": 0.23}]}], "rates": {"°C": [100, 200, 300, 400], "log10_rate_constant_cm3_per_molecule_and_s": {"ωB97M-V": [-30.9, -27.1, -24.6, -22.8], "PW6B95-D3(BJ)": [-31.8, -27.8, -25.2, -23.3], "PBE0-D3(BJ)": [-30.0, -26.4, -24.0, -22.3], "r²SCAN-D4": [-27.8, -24.7, -22.6, -21.1], "range": [4.0, 3.1, 2.6, 2.2]}, "ωB97M-V_log10_chance_per_collision": [-21.6, -17.9, -15.5, -13.7], "ωB97M-V_limited_at_300_°C_by": "a saddle", "ωB97M-V_tunnelling_factor_at_the_highest_saddle": [1.7, 1.4, 1.2, 1.2]}, "run_times": ["search over shapes, conformers and spins, with the learned potential OrbMol-v2, 2 runs (26 to 28 atoms): 115 to 304 s each on 16 vCPUs (AMD EPYC, Intel Xeon).", "ωB97X-D3(BJ) relaxations and vibrations, and single points in four functionals, in PySCF, 3 runs (26 atoms): 3,442 to 6,857 s each on 8 vCPUs (AMD EPYC, Intel Xeon).", "search for forms with the ligands in other places, with the learned potential OrbMol-v2 (26 atoms): 99 s on 4 vCPUs (AMD EPYC).", "search over shapes, conformers and spins, with the learned potential OrbMol-v2, 2 runs (2 to 4 atoms): 12 s each on 4 vCPUs (AMD EPYC, Intel Xeon).", "ωB97X-D3(BJ) relaxations and vibrations, and single points in four functionals, in PySCF, 2 runs (2 to 4 atoms): 8 to 16 s each on 4 vCPUs (AMD EPYC).", "ωB97X-D3(BJ) relaxations and vibrations, and single points in four functionals, in PySCF (28 atoms): 3,911 s on 16 vCPUs (AMD EPYC).", "search for a reaction's path, with the learned potential OrbMol-v2, 2 runs (30 atoms): 2,003 to 2,718 s each on 16 vCPUs (AMD EPYC).", "ωB97X-D3(BJ) saddle search and vibrations, and single points in four functionals, in PySCF (30 atoms): 2,280 s on 16 vCPUs (Intel Xeon).", "ωB97X-D3(BJ) relaxation of a complex, its vibrations, and single points in four functionals, in PySCF (30 atoms): 3,453 s on 16 vCPUs (AMD EPYC)."]}